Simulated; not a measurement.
{"series": "Selective deposition: MoO₂Cl₂ [dichlorodioxomolybdenum] on a layer of CF₃C₂H₄SH [3,3,3-trifluoropropanethiol] on each surface", "what_changes": "the surface", "about": "These values are gathered from the members' own records, and the series may have further members that aren't given here. A pair of members is compared in the methods that have both. The methods disagree on it if two put it in opposite orders, each by more than any stated margin, and it's otherwise too close to tell if one is within that margin. Signs are counted likewise. A percentage is null where the mean size is within the margin. Agreement between methods doesn't show that they're right.", "quantities": [{"quantity": "the whole precursor's adsorption energy on the full layer, in eV", "methods_and_checks": ["Plane-wave PAW DFT on slabs in the DFT code. Learned potentials proposed the structures, r²SCAN+rVV10 converged them, and any other method is a single point on those. Energies have no zero-point terms. Each member has the fastest of its searched reactions, by transition-state theory at 250 °C and 10 Pa, so the sort can change along the series. A product can fall back until its by-product leaves, or until a further step uses it up, which is assumed to take a second. An H atom that splits off an arriving molecule on a metal is assumed not to return. The layer is one packing in a small periodic cell, on an ideal slab, and a missing molecule repeats in every cell. A real layer has a range of gaps, and boundaries and dirt, and can spread aside to make room. A co-reactant can also change it, as by hydrolysing a silane's remaining ligands. So these numbers don't say whether a real film grows. No barrier in a layer has been checked against a measurement. Forty cases on layers were searched again, from another seed and with twice the effort. In r²SCAN+rVV10, 76 bound states moved by 0.06 eV on average (5% of the binding), and three were lower by 0.2 to 0.9 eV. 126 reactions' tops moved by 0.15 eV (13% of their mean distance from the gas's level): 12 were lower by 0.2 to 1.3 eV, and 14 higher by 0.2 to 1.0. So the fastest rate at 250 °C moved over a hundredfold on 17 of 75 faces. Both searches share their potentials and their rules for sites, and can miss the same path. These are calculated steps on ideal slabs, and no forecast of whether or where a film grows, even where the methods agree. A rule that we built on such steps called 22 of 50 published cases of selective deposition rightly (44%), where always saying “no selectivity” gets 25."], "members": [{"member": "amorphous Al₂O₃ with 7.2 OH per nm²", "r²SCAN+rVV10": -1.33, "rev-vdW-DF2": -1.19, "optB88-vdW": -1.43, "HSE06-D3(BJ)": -1.49, "ωB97M-V": -1.35}, {"member": "bare Mo(110)", "r²SCAN+rVV10": -0.33, "rev-vdW-DF2": -0.23, "optB88-vdW": -0.39}, {"member": "bare TiN(100)", "r²SCAN+rVV10": -0.31, "rev-vdW-DF2": -0.2, "optB88-vdW": -0.35}]}, {"quantity": "the energy of the fastest reaction's top on the full layer, from the reactants, in eV"}, {"quantity": "the whole precursor's adsorption energy on the layer with one molecule missing, in eV", "methods_and_checks": ["Plane-wave PAW DFT on slabs in the DFT code. Learned potentials proposed the structures, r²SCAN+rVV10 converged them, and any other method is a single point on those. Energies have no zero-point terms. Each member has the fastest of its searched reactions, by transition-state theory at 250 °C and 10 Pa, so the sort can change along the series. A product can fall back until its by-product leaves, or until a further step uses it up, which is assumed to take a second. An H atom that splits off an arriving molecule on a metal is assumed not to return. The layer is one packing in a small periodic cell, on an ideal slab, and a missing molecule repeats in every cell. A real layer has a range of gaps, and boundaries and dirt, and can spread aside to make room. A co-reactant can also change it, as by hydrolysing a silane's remaining ligands. So these numbers don't say whether a real film grows. No barrier in a layer has been checked against a measurement. Forty cases on layers were searched again, from another seed and with twice the effort. In r²SCAN+rVV10, 76 bound states moved by 0.06 eV on average (5% of the binding), and three were lower by 0.2 to 0.9 eV. 126 reactions' tops moved by 0.15 eV (13% of their mean distance from the gas's level): 12 were lower by 0.2 to 1.3 eV, and 14 higher by 0.2 to 1.0. So the fastest rate at 250 °C moved over a hundredfold on 17 of 75 faces. Both searches share their potentials and their rules for sites, and can miss the same path. These are calculated steps on ideal slabs, and no forecast of whether or where a film grows, even where the methods agree. A rule that we built on such steps called 22 of 50 published cases of selective deposition rightly (44%), where always saying “no selectivity” gets 25."], "members": [{"member": "amorphous Al₂O₃ with 7.2 OH per nm²", "r²SCAN+rVV10": -1.38, "rev-vdW-DF2": -1.16, "optB88-vdW": -1.4, "HSE06-D3(BJ)": -1.56}, {"member": "bare Mo(110)", "note": "It binds more strongly beyond a barrier to its entry.", "r²SCAN+rVV10": -0.46, "rev-vdW-DF2": -0.32, "optB88-vdW": -0.52}]}, {"quantity": "the energy of the fastest reaction's top on the layer with one molecule missing, from the reactants, in eV"}]}